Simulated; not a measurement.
{"series": "The (100) films of CoSi (B20) with both faces ending in Co and Si that, as cut, lies 0.87 Å above the next layer, of Co and Si, with Cl on the upper face", "what_changes": "the thickness", "about": "These values are gathered from the members' own records, and the series may have further members that aren't given here. A pair of members is compared in the methods that have both. The methods disagree on it if two put it in opposite orders, each by more than any stated margin, and it's otherwise too close to tell if one is within that margin. Signs are counted likewise. A percentage is null where the mean size is within the margin. Agreement between methods doesn't show that they're right.", "quantities": [{"quantity": "the ballistic conductance per area along [010], in 1/(fΩ m²)", "methods_and_checks": [{"for": ["0.66 nm, of Co6ClSi6"], "about": "Plane-wave DFT in VASP, for perfect, free-standing cuts through the crystal, relaxed in r²SCAN, and scaled to each other method's lattice. The cover has one atom in each repeat of the bare film, or 5.2 per nm². It's perfectly ordered, so it changes the bands but scatters nothing. Its atoms lie 4.4 Å apart, in rows that are 4.4 Å apart and run at 0° to [010] and 90° to [001]. Sizes are nominal. The ballistic conductance counts the open channels at 300 K, and isn't a resistivity. It hasn't been checked against measurements."}, {"for": ["1.10 nm, of Co10ClSi10"], "about": "Plane-wave DFT in VASP, for perfect, free-standing cuts through the crystal, relaxed in r²SCAN, and scaled to each other method's lattice. The cover has one atom in each repeat of the bare film, or 5.2 per nm². It's perfectly ordered, so it changes the bands but scatters nothing. Its atoms lie 4.4 Å apart, in rows that are 4.4 Å apart and run at 0° to [010] and 90° to [001]. PBEsol+SOC has spin–orbit coupling. Sizes are nominal. The ballistic conductance counts the open channels at 300 K, and isn't a resistivity. It hasn't been checked against measurements."}], "members": [{"member": "0.66 nm, of Co6ClSi6", "note": "A start with moments didn't settle or gave no result, so a lower magnetic state may be missed. It has moments in r²SCAN, unlike the bulk in these runs. r²SCAN tends to overestimate a metal's moments, so they may be too large or spurious. The methods differ by over half on the largest moment, which is part of their spread. In r²SCAN the conductance changes by over half within 0.1 eV of the chemical potential, so a small error in the levels would move it much. Of the bare film. In RPBE the conductance changes by over half within 0.1 eV of the chemical potential, so a small error in the levels would move it much.", "r²SCAN": 0.184, "PBEsol": 0.392, "RPBE": 0.261}, {"member": "1.10 nm, of Co10ClSi10", "note": "It has moments in r²SCAN, unlike the bulk in these runs. r²SCAN tends to overestimate a metal's moments, so they may be too large or spurious. The methods differ by over half on the largest moment, which is part of their spread.", "r²SCAN": 0.226, "PBEsol": 0.262, "RPBE": 0.257, "PBEsol+SOC": 0.261}], "agreement": {"margin": 0.002, "all methods": {"on_each_member's_sign": {"agree": 2, "disagree": 0}, "on_each_pair's_order": {"agree": 0, "disagree": 1}}, "PBEsol against r²SCAN": {"on_each_member's_sign": {"agree": 2, "disagree": 0}, "on_each_pair's_order": {"agree": 0, "disagree": 1}, "mean_difference": 0.122, "mean_absolute_difference_as_percent_of_the_mean_size": 59.5, "mean_absolute_difference_in_changes_between_members_as_percent_of_their_mean_size": 409.5}, "RPBE against r²SCAN": {"on_each_member's_sign": {"agree": 2, "disagree": 0}, "on_each_pair's_order": {"agree": 0, "disagree": 1}, "mean_difference": 0.054, "mean_absolute_difference_as_percent_of_the_mean_size": 26.3, "mean_absolute_difference_in_changes_between_members_as_percent_of_their_mean_size": 109.5}}}, {"quantity": "the ballistic conductance per area along [001], in 1/(fΩ m²)", "methods_and_checks": [{"for": ["0.66 nm, of Co6ClSi6"], "about": "Plane-wave DFT in VASP, for perfect, free-standing cuts through the crystal, relaxed in r²SCAN, and scaled to each other method's lattice. The cover has one atom in each repeat of the bare film, or 5.2 per nm². It's perfectly ordered, so it changes the bands but scatters nothing. Its atoms lie 4.4 Å apart, in rows that are 4.4 Å apart and run at 0° to [010] and 90° to [001]. Sizes are nominal. The ballistic conductance counts the open channels at 300 K, and isn't a resistivity. It hasn't been checked against measurements."}, {"for": ["1.10 nm, of Co10ClSi10"], "about": "Plane-wave DFT in VASP, for perfect, free-standing cuts through the crystal, relaxed in r²SCAN, and scaled to each other method's lattice. The cover has one atom in each repeat of the bare film, or 5.2 per nm². It's perfectly ordered, so it changes the bands but scatters nothing. Its atoms lie 4.4 Å apart, in rows that are 4.4 Å apart and run at 0° to [010] and 90° to [001]. PBEsol+SOC has spin–orbit coupling. Sizes are nominal. The ballistic conductance counts the open channels at 300 K, and isn't a resistivity. It hasn't been checked against measurements."}], "members": [{"member": "0.66 nm, of Co6ClSi6", "note": "A start with moments didn't settle or gave no result, so a lower magnetic state may be missed. It has moments in r²SCAN, unlike the bulk in these runs. r²SCAN tends to overestimate a metal's moments, so they may be too large or spurious. The methods differ by over half on the largest moment, which is part of their spread. In r²SCAN the conductance changes by over half within 0.1 eV of the chemical potential, so a small error in the levels would move it much. Of the bare film. In RPBE the conductance changes by over half within 0.1 eV of the chemical potential, so a small error in the levels would move it much.", "r²SCAN": 0.154, "PBEsol": 0.331, "RPBE": 0.208}, {"member": "1.10 nm, of Co10ClSi10", "note": "It has moments in r²SCAN, unlike the bulk in these runs. r²SCAN tends to overestimate a metal's moments, so they may be too large or spurious. The methods differ by over half on the largest moment, which is part of their spread.", "r²SCAN": 0.137, "PBEsol": 0.207, "RPBE": 0.192, "PBEsol+SOC": 0.206}], "agreement": {"margin": 0.002, "all methods": {"on_each_member's_sign": {"agree": 2, "disagree": 0}, "on_each_pair's_order": {"agree": 1, "disagree": 0}}, "PBEsol against r²SCAN": {"on_each_member's_sign": {"agree": 2, "disagree": 0}, "on_each_pair's_order": {"agree": 1, "disagree": 0}, "mean_difference": 0.123, "mean_absolute_difference_as_percent_of_the_mean_size": 84.9, "mean_absolute_difference_in_changes_between_members_as_percent_of_their_mean_size": 629.4}, "RPBE against r²SCAN": {"on_each_member's_sign": {"agree": 2, "disagree": 0}, "on_each_pair's_order": {"agree": 1, "disagree": 0}, "mean_difference": 0.0545, "mean_absolute_difference_as_percent_of_the_mean_size": 37.5, "mean_absolute_difference_in_changes_between_members_as_percent_of_their_mean_size": 5.9}}}, {"quantity": "the adsorption energy over half a molecule, in eV", "methods_and_checks": [{"for": ["0.66 nm, of Co6ClSi6"], "about": "Plane-wave DFT in VASP, for perfect, free-standing cuts through the crystal, relaxed in r²SCAN, and scaled to each other method's lattice. The cover has one atom in each repeat of the bare film, or 5.2 per nm². It's perfectly ordered, so it changes the bands but scatters nothing. Its atoms lie 4.4 Å apart, in rows that are 4.4 Å apart and run at 0° to [010] and 90° to [001]. Sizes are nominal. The ballistic conductance counts the open channels at 300 K, and isn't a resistivity. It hasn't been checked against measurements."}, {"for": ["1.10 nm, of Co10ClSi10"], "about": "Plane-wave DFT in VASP, for perfect, free-standing cuts through the crystal, relaxed in r²SCAN, and scaled to each other method's lattice. The cover has one atom in each repeat of the bare film, or 5.2 per nm². It's perfectly ordered, so it changes the bands but scatters nothing. Its atoms lie 4.4 Å apart, in rows that are 4.4 Å apart and run at 0° to [010] and 90° to [001]. PBEsol+SOC has spin–orbit coupling. Sizes are nominal. The ballistic conductance counts the open channels at 300 K, and isn't a resistivity. It hasn't been checked against measurements."}], "members": [{"member": "0.66 nm, of Co6ClSi6", "note": "A start with moments didn't settle or gave no result, so a lower magnetic state may be missed. It has moments in r²SCAN, unlike the bulk in these runs. r²SCAN tends to overestimate a metal's moments, so they may be too large or spurious. The methods differ by over half on the largest moment, which is part of their spread. In r²SCAN the conductance changes by over half within 0.1 eV of the chemical potential, so a small error in the levels would move it much. Of the bare film. In RPBE the conductance changes by over half within 0.1 eV of the chemical potential, so a small error in the levels would move it much.", "r²SCAN": -2.01, "PBEsol": -1.85, "RPBE": -1.54}, {"member": "1.10 nm, of Co10ClSi10", "note": "It has moments in r²SCAN, unlike the bulk in these runs. r²SCAN tends to overestimate a metal's moments, so they may be too large or spurious. The methods differ by over half on the largest moment, which is part of their spread.", "r²SCAN": -2.0, "PBEsol": -1.98, "RPBE": -1.65}], "agreement": {"margin": 0.03, "all methods": {"on_each_member's_sign": {"agree": 2, "disagree": 0}, "on_each_pair's_order": {"agree": 0, "disagree": 0, "too_close_to_tell": 1}}, "PBEsol against r²SCAN": {"on_each_member's_sign": {"agree": 2, "disagree": 0}, "on_each_pair's_order": {"agree": 0, "disagree": 0, "too_close_to_tell": 1}, "mean_difference": 0.09, "mean_absolute_difference_as_percent_of_the_mean_size": 4.5, "mean_absolute_difference_in_changes_between_members_as_percent_of_their_mean_size": null}, "RPBE against r²SCAN": {"on_each_member's_sign": {"agree": 2, "disagree": 0}, "on_each_pair's_order": {"agree": 0, "disagree": 0, "too_close_to_tell": 1}, "mean_difference": 0.41, "mean_absolute_difference_as_percent_of_the_mean_size": 20.4, "mean_absolute_difference_in_changes_between_members_as_percent_of_their_mean_size": null}}}]}